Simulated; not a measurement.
{"formula": "FrLiS", "space_group": "P4/nmm", "property": "band gap", "method": {"name": "HSE06, without phonons or spin–orbit coupling, but for the values that name the coupling", "program": "dft", "known_error": "In our tests on 150 semiconductors to which it gave 1 to 4 eV, HSE06 missed the measured gap by 0.3 eV on average, and was up to about 1 eV too narrow in ionic ones."}, "notes": ["The change that spin–orbit coupling makes to the gap is from HSE06 made self-consistent with it.", "In our tests on 16 gaps under 4 eV, HSE06 with the coupling was 0.2 eV narrower than measured on average, and it can be 1 eV narrower in an ionic crystal.", "The remaining notes are on the crystal's structure and ground state.", "Nearly all the compounds of Fr from which the hull is built are copies of like elements' compounds, so a missing competing phase is likelier than usual."], "structure": {"origin_choice": 2, "cell": {"a": 4.443, "c": 8.149}, "sites": [["Fr", "2c", 0.25, 0.25, 0.3374], ["Li", "2a", 0.75, 0.25, 0], ["S", "2c", 0.25, 0.25, 0.8484]], "relaxed_in": "r²SCAN+rVV10", "starting_structure": "a guess, made by putting other elements into another crystal's structure, with its cell estimated from like compounds, by learned potentials and a fit to DFT's volumes"}, "values": {"band_gap_eV": 3.24, "gap_type": "indirect, but nearly direct", "valence_top_at": "Z", "conduction_bottom_at": "Γ", "least_direct_gap_eV": 3.26, "least_direct_gap_at": "Γ", "band_gap_with_spin_orbit_eV": 3.16, "gap_type_with_spin_orbit": "direct, or nearly so", "least_direct_gap_with_spin_orbit_eV": 3.16}, "ground_state": {"method": "r²SCAN+rVV10", "program": "dft", "energy_above_hull_meV_per_atom": 0, "band_gap_eV": 2.88, "band_gap_with_spin_orbit_eV": 2.81, "magnetic_order": "none"}, "run_times": {"this_property": ["HSE06 single point with band energies (6 atoms, 75 k-points, bands at 5 k-points): 13 s on 16 vCPUs (Intel Xeon).", "HSE06 single point (6 atoms, 32 k-points): 7 s on 16 vCPUs (Intel Xeon).", "HSE06+SOC single point (6 atoms, 32 k-points): 2.9 min on 16 vCPUs (Intel Xeon).", "Together these used 51 vCPU-minutes."]}}